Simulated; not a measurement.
{"series": "Local modes of B_Mg–Na_Mg in rock-salt MgO, by charge", "what_changes": "the charge", "about": "These values are gathered from the members' own records, and the series may have further members that aren't given here. A pair of members is compared in the methods that have both. The methods disagree on it if two put it in opposite orders, each by more than any stated margin, and it's otherwise too close to tell if one is within that margin. Signs are counted likewise. A percentage is null where the mean size is within the margin. Agreement between methods doesn't show that they're right.", "quantities": [{"quantity": "the harmonic wavenumber of the highest local vibrational mode of the defect's light atoms and their neighbours, in cm⁻¹", "methods_and_checks": ["Plane-wave PAW DFT in VASP, by finite displacements, in cells of 64 to 224 sites. Each method relaxes the defect itself, on one fixed lattice. A mode counts as local only outside the host's phonon bands, so a defect with none may still vibrate faster than one whose mode lies in a gap between them. Another method's value is for the mode that is highest in r²SCAN, though it may not be that method's own highest. It's r²SCAN's value times their ratio, which may be from a smaller cell or fewer k-points. A small v is a vacancy. For modes of heavier atoms, r²SCAN passed a check against 45 measured lines in semiconductors, with none in an oxide. It found no mode for one. Its harmonic values of the rest were 2.0% off on average and 9% at worst, and its changes between defects in one host were 8% off, with the right sign in 269 of the 270 that were over 3%. HSE06 was about 2% off, and PBEsol and RPBE 3 to 4% too low."], "members": [{"member": "-1", "note": "In r²SCAN it lies 13% above the host's phonon bands. The light atom with the largest share is B (62%), which is nearest to O at 1.53 Å and O at 1.53 Å.", "r²SCAN": 793.0, "HSE06": 829.0, "PBEsol": 833.0, "RPBE": 796.0}, {"member": "0", "note": "In r²SCAN it lies 69% above the host's phonon bands. The light atom with the largest share is B (75%), which is nearest to O at 1.40 Å and O at 1.40 Å.", "r²SCAN": 1188.0, "HSE06": 1218.0, "PBEsol": 1175.0, "RPBE": 1163.0}], "agreement": {"margin": 10.0, "all methods": {"on_each_member's_sign": {"agree": 2, "disagree": 0}, "on_each_pair's_order": {"agree": 1, "disagree": 0}}, "HSE06 against r²SCAN": {"on_each_member's_sign": {"agree": 2, "disagree": 0}, "on_each_pair's_order": {"agree": 1, "disagree": 0}, "mean_difference": 33.0, "mean_absolute_difference_as_percent_of_the_mean_size": 3.3, "mean_absolute_difference_in_changes_between_members_as_percent_of_their_mean_size": 1.5}, "PBEsol against r²SCAN": {"on_each_member's_sign": {"agree": 2, "disagree": 0}, "on_each_pair's_order": {"agree": 1, "disagree": 0}, "mean_difference": 13.5, "mean_absolute_difference_as_percent_of_the_mean_size": 2.7, "mean_absolute_difference_in_changes_between_members_as_percent_of_their_mean_size": 13.4}, "RPBE against r²SCAN": {"on_each_member's_sign": {"agree": 2, "disagree": 0}, "on_each_pair's_order": {"agree": 1, "disagree": 0}, "mean_difference": -11.0, "mean_absolute_difference_as_percent_of_the_mean_size": 1.4, "mean_absolute_difference_in_changes_between_members_as_percent_of_their_mean_size": 7.1}}}]}